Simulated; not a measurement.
{"formula": "Ti10Ga6C", "space_group": "P-31m", "property": "Bader charges", "method": {"name": "r²SCAN, with Bader's analysis of the density", "program": "our DFT code", "known_error": "In our tests on over 100 crystals, our DFT code's and VASP's mean charges of an element differed by 0.01 e in the median, and by about 0.3 e at most, in perchlorates, where our DFT code's match a calculation with all the electrons."}, "notes": ["Sites are numbered by element in the order of the structure's list, and are given only where an element's atoms differ by 0.05 e or more.", "A Bader charge is not an oxidation state: in a salt it's usually smaller, and in an alloy it also counts how the atoms share the space.", "Our own script averages the atoms' charges, and gives any maximum of the density on a bond between two like atoms of a non-metal or metalloid to those atoms.", "Electrons between the atoms, as in an electride, count as an atom's unless the density has a maximum there.", "The remaining notes are on the crystal's structure and ground state.", "r²SCAN can give a metal moments that are too large, or that the real one lacks, and can choose the wrong order."], "structure": {"cell": {"a": 7.579, "c": 5.313}, "sites": [["Ti", "2c", "1/3", "2/3", 0], ["Ti", "2d", "1/3", "2/3", 0.5], ["Ti", "6k", 0.2311, 0, 0.2378], ["Ga", "6k", 0.399, 0, 0.7448], ["C", "1a", 0, 0, 0]], "relaxed_in": "r²SCAN", "starting_structure": "a guess, made by putting other elements into another crystal's structure, and relaxing or resizing it with learned potentials"}, "values": {"mean_charges_e": {"Ti": 1.19, "Ga": -1.63, "C": -2.15}, "charges_of_unlike_sites_e": {"Ti1": 1.05, "Ti2": 1.08, "Ti3": 1.28}, "mean_basin_volumes_Å3": {"Ti": 11.7, "Ga": 22.3, "C": 14.1}}, "ground_state": {"method": "r²SCAN", "program": "our DFT code", "energy_above_hull_meV_per_atom": 0, "magnetic_order": "antiferromagnetic"}, "run_times": {"this_property": ["Our DFT code, r²SCAN single point with Bader charges (17 atoms, 384 k-points, spin-polarised): 85 s on 16 vCPUs (AMD EPYC)."]}}